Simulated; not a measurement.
{"material": "F-43m SiC(110) on F-43m GaP(110)", "family": "junctions of semiconductors and insulators", "design": {"substrate": "GaP", "film": "SiC", "fit": 1}, "method": "One abrupt interface between two stoichiometric slabs in vacuum, at 0 K, with the film strained to the substrate. Indices are on the axes of each space group's standard setting. Each crystal was relaxed beforehand in r²SCAN+rVV10 in VASP. The learned potential PET-MAD ranked its faces and endings, and with D3 chose the arrangement, and but for magnetic metals and some other magnets set the film's thinning and inner displacements and each slab's far face, which DFT holds as they are. r²SCAN+rVV10 in our DFT code (PAW, 480 eV, dipole correction) relaxed up to 6 Å on each side of the interface, and the same atoms of each slab alone, for up to three pairs of endings. The values are those of the pair with the highest work of separation less the cost of its two cuts, which is the potential's less what the bare slabs gain in DFT. Band edges are those of the unstrained bulk crystals in HSE06, plus any spin–orbit shift from r²SCAN in VASP, lined up by the atoms' potentials in each slab's middle, and followed to the interface along any field there.", "check_against_measurements": {"summary": "The valence offsets were compared with published measurements on 103 pairs, whatever face was measured, and the conduction offsets on 40, many of them derived from measured gaps. They were 0.91 and 0.93 eV off (root mean square). Half of the valence offsets were within 0.38 eV, but 19 missed by over 1 eV, and the worst by 3.9 eV. Sorted afterwards, those with a face that is said to be made neutral by a partly filled plane, or with a warning of a field, did no better than predicting no change, and those with a gap of over 6 eV were about 1.2 eV off. The work and the dipole are unchecked. About a fifth of the library was added after this comparison: most of its magnets, ordered alloys and semimetals, every crystal of over 24 atoms, and those with Pr, Nd or a noble gas.", "properties": {"valence offset": {"bar": "missed, with a mean error in a change of 0.92 eV, against a bar of 0.35 and 1.76 for predicting no change", "least_change_taken_as_resolved": "0.95 eV"}, "conduction offset": {"bar": "missed, with a mean error in a change of 0.70 eV, against a bar of 0.35 and 1.42 for predicting no change", "least_change_taken_as_resolved": "0.95 eV"}}}, "known_limit": "Our DFT code often warns that a k-mesh, which is shifted off Γ, lacks the crystal's symmetry. For 107 bulk crystals with that warning, the HSE06 gaps were within 0.1 eV of VASP's. Its effect on the slabs is untested.", "warnings": ["Nothing tests how far the two crystals would react in time, or whether this interface could be grown. Other faces, endings or oxygen contents can give very different values."], "caution": "Some of these results are doubtful; see the notes after them.", "substrate": {"formula": "GaP", "space_group": "F-43m", "lattice_lengths_A": [5.434, 5.434, 5.434], "face": "(110)", "cells_in_the_ending": 1, "outer_planes_before_relaxing": "GaP, GaP at 1.9 Å", "on_the_relaxed_bare_face": "each element's outermost atom lies at a depth of 0.0 Å for P and 0.6 Å for Ga", "hse06_gap_eV": 2.21, "r2scan_rvv10_gap_without_spin_orbit_coupling_eV": 1.79, "spin_orbit_coupling_included": true, "bare_ionisation_energy_eV": 5.75, "bare_electron_affinity_eV": 3.53}, "film": {"formula": "SiC", "space_group": "F-43m", "lattice_lengths_A": [4.35, 4.35, 4.35], "face": "(110)", "cells_in_the_ending": 1, "outer_planes_before_relaxing": "SiC, SiC at 1.5 Å", "on_the_relaxed_bare_face": "each element's outermost atom lies at a depth of 0.0 Å for C and 0.2 Å for Si", "note": "The lattice lengths are the unstrained crystal's, and the bare levels the strained film's.", "hse06_gap_eV": 2.22, "r2scan_rvv10_gap_without_spin_orbit_coupling_eV": 1.68, "spin_orbit_coupling_included": false, "bare_ionisation_energy_eV": 6.86, "bare_electron_affinity_eV": 4.64}, "fit": "3 cells of SiC(110) on 2 of GaP(110), with [1-1-2] along [001], in 41.8 Å² and 112 atoms; the film is strained by +2.0% and +2.0% in the plane and −0.5% along its normal", "values": {"valence_offset_eV": -0.91, "conduction_offset_eV": -0.9, "work_of_separation_J_per_m2": 2.34, "shortest_distance_across_A": 1.91, "interface_dipole_eV": 0.2, "alignment": "staggered (type II), with the lower conduction edge in SiC and the higher valence edge in GaP"}, "standard_errors": {}, "definitions": {"valence_offset_eV": "The film's valence edge less the substrate's.", "conduction_offset_eV": "The film's conduction edge less the substrate's.", "work_of_separation_J_per_m2": "The energy to part the interface into two relaxed slabs, with the film still strained.", "shortest_distance_across_A": "The shortest distance between an atom of the substrate and one of the film.", "interface_dipole_eV": "How far joining raises the film's levels against the substrate's, from where a common vacuum level puts them."}, "search": ["the learned potential PET-MAD, with D3's dispersion, relaxed 32 placings, and has a work of separation of 2.25 J/m² for this one", "GaP ends, before relaxing and in one cell of its face, in GaP, GaP at 1.9 Å", "SiC ends, before relaxing and in one cell of its face, in SiC, SiC at 1.5 Å"], "other_endings": [], "bonding": "shortest distance across 1.91 Å (C–P, the film's atom first); contacts within 1.17 times their covalent radii and 0.7 Å of both atoms' shortest: C–P 2.4 per nm² at 1.91 Å, C–Ga 4.8 per nm² at 1.97–2.16 Å, Si–P 4.8 per nm² at 2.21–2.55 Å, Si–Ga 2.4 per nm² at 2.48 Å", "structure": {"cell_A": [[0.0, 5.434, 0.0], [-7.685, 0.0, 0.0], [0.0, 0.0, 50.4]], "symbols": "Ga P Ga P Ga P Ga P Ga P Ga P Ga P Ga P Ga P Ga P Ga P Ga P Ga P Ga P Ga P Ga P Ga P Ga P Ga P Ga P Si C Si C Si C Si C Si C Si C Si C Si C Si C Si C Si C Si C Si C Si C Si C Si C Si C Si C Si C Si C Si C Si C Si C Si C Si C Si C Si C Si C Si C Si C Si C Si C Si C Si C Si C Si C", "substrate_atoms": 40, "positions_from_the_learned_potential_A": [[-1.93, 2.34, 7.84], [-3.85, 1.2, 7.24], [-3.84, 0.0, 9.29], [-1.92, 4.08, 9.38], [-1.92, 2.7, 11.31], [-3.84, 1.34, 11.27], [-3.84, 0.0, 13.21], [-1.92, 4.08, 13.21], [-1.92, 2.72, 15.13], [-3.84, 1.36, 15.13], [-3.84, 0.0, 17.05], [-1.92, 4.08, 17.05], [-1.92, 2.72, 18.97], [-3.84, 1.36, 18.97], [-3.83, 5.4, 20.89], [-1.88, 4.1, 20.83], [-1.94, 2.74, 22.71], [-3.83, 1.44, 22.71], [-3.48, 0.87, 24.95], [-2.17, 4.36, 24.43], [-5.77, 2.34, 7.84], [-0.01, 1.2, 7.24], [-0.0, 0.0, 9.29], [-5.77, 4.08, 9.38], [-5.76, 2.7, 11.31], [-0.0, 1.34, 11.27], [0.0, 0.0, 13.21], [-5.76, 4.08, 13.21], [-5.76, 2.72, 15.13], [0.0, 1.36, 15.13], [0.0, 0.0, 17.05], [-5.76, 4.08, 17.05], [-5.76, 2.72, 18.97], [0.0, 1.36, 18.97], [-7.68, 0.03, 20.88], [-5.79, 4.08, 20.94], [-5.8, 2.6, 22.78], [-0.03, 1.26, 22.87], [-7.66, 5.03, 24.66], [-6.17, 3.15, 25.05], [-2.98, 0.86, 42.94], [-2.16, 4.72, 43.16], [-2.85, 3.76, 41.73], [-2.18, 1.98, 41.7], [-2.85, 1.04, 40.13], [-2.2, 4.67, 40.15], [-2.84, 3.76, 38.62], [-2.2, 1.96, 38.62], [-2.84, 1.04, 37.09], [-2.2, 4.67, 37.09], [-2.84, 3.76, 35.56], [-2.2, 1.95, 35.56], [-2.84, 1.04, 34.03], [-2.2, 4.67, 34.03], [-2.84, 3.76, 32.5], [-2.2, 1.95, 32.5], [-2.85, 1.04, 30.97], [-2.2, 4.67, 30.96], [-2.84, 3.74, 29.43], [-2.19, 1.94, 29.44], [-2.82, 1.01, 27.91], [-2.22, 4.63, 27.85], [-2.91, 3.59, 26.35], [-2.19, 1.88, 26.35], [-5.54, 2.67, 42.94], [-4.72, 1.1, 43.16], [-5.41, 0.14, 41.73], [-4.74, 3.79, 41.7], [-5.41, 2.85, 40.13], [-4.76, 1.05, 40.15], [-5.41, 0.14, 38.62], [-4.76, 3.77, 38.62], [-5.41, 2.85, 37.09], [-4.76, 1.05, 37.09], [-5.41, 0.14, 35.56], [-4.76, 3.76, 35.56], [-5.41, 2.85, 34.03], [-4.76, 1.05, 34.03], [-5.41, 0.14, 32.5], [-4.76, 3.76, 32.5], [-5.4, 2.85, 30.98], [-4.76, 1.05, 30.98], [-5.41, 0.14, 29.46], [-4.76, 3.77, 29.45], [-5.43, 2.84, 27.96], [-4.72, 1.07, 27.97], [-5.32, 0.17, 26.44], [-4.9, 3.73, 26.38], [-0.41, 4.48, 42.94], [-7.28, 2.91, 43.16], [-0.28, 1.95, 41.73], [-7.3, 0.17, 41.7], [-0.29, 4.66, 40.13], [-7.33, 2.86, 40.15], [-0.28, 1.95, 38.62], [-7.32, 0.15, 38.62], [-0.28, 4.66, 37.09], [-7.32, 2.86, 37.09], [-0.28, 1.95, 35.56], [-7.32, 0.14, 35.56], [-0.28, 4.66, 34.03], [-7.32, 2.86, 34.03], [-0.28, 1.95, 32.5], [-7.32, 0.14, 32.5], [-0.28, 4.67, 30.97], [-7.32, 2.87, 30.98], [-0.29, 1.96, 29.46], [-7.33, 0.16, 29.44], [-0.28, 4.7, 27.88], [-7.34, 2.91, 27.95], [-0.23, 1.97, 26.44], [-7.21, 0.28, 26.45]], "relaxed_positions_A": [[-1.93, 2.34, 7.84], [-3.85, 1.2, 7.24], [-3.84, 0.0, 9.29], [-1.92, 4.08, 9.38], [-1.92, 2.7, 11.31], [-3.84, 1.34, 11.27], [-3.84, 0.0, 13.21], [-1.92, 4.08, 13.21], [-1.92, 2.72, 15.13], [-3.84, 1.36, 15.13], [-3.84, 0.0, 17.05], [-1.92, 4.08, 17.05], [-1.92, 2.72, 18.97], [-3.84, 1.36, 18.97], [-3.83, 5.39, 20.89], [-1.87, 4.1, 20.83], [-1.93, 2.75, 22.72], [-3.82, 1.45, 22.71], [-3.48, 0.87, 24.94], [-2.18, 4.37, 24.44], [-5.77, 2.34, 7.84], [-0.01, 1.2, 7.24], [-0.0, 0.0, 9.29], [-5.77, 4.08, 9.38], [-5.76, 2.7, 11.31], [-0.0, 1.34, 11.27], [0.0, 0.0, 13.21], [-5.76, 4.08, 13.21], [-5.76, 2.72, 15.13], [0.0, 1.36, 15.13], [0.0, 0.0, 17.05], [-5.76, 4.08, 17.05], [-5.76, 2.72, 18.97], [0.0, 1.36, 18.97], [-7.68, 0.03, 20.88], [-5.78, 4.08, 20.93], [-5.78, 2.61, 22.78], [-0.02, 1.27, 22.88], [-7.65, 5.02, 24.66], [-6.15, 3.15, 25.06], [-2.98, 0.85, 42.97], [-2.17, 4.72, 43.18], [-2.85, 3.76, 41.75], [-2.19, 1.98, 41.73], [-2.85, 1.04, 40.15], [-2.21, 4.67, 40.18], [-2.85, 3.76, 38.65], [-2.2, 1.96, 38.64], [-2.85, 1.04, 37.12], [-2.2, 4.67, 37.12], [-2.85, 3.76, 35.59], [-2.2, 1.95, 35.59], [-2.85, 1.04, 34.05], [-2.2, 4.67, 34.05], [-2.85, 3.76, 32.52], [-2.2, 1.95, 32.52], [-2.85, 1.03, 30.99], [-2.21, 4.66, 30.98], [-2.85, 3.74, 29.44], [-2.2, 1.94, 29.46], [-2.83, 1.01, 27.92], [-2.23, 4.63, 27.86], [-2.92, 3.59, 26.37], [-2.2, 1.87, 26.36], [-5.54, 2.67, 42.97], [-4.73, 1.1, 43.18], [-5.41, 0.13, 41.75], [-4.75, 3.79, 41.73], [-5.41, 2.85, 40.15], [-4.77, 1.04, 40.18], [-5.41, 0.14, 38.65], [-4.76, 3.77, 38.64], [-5.41, 2.85, 37.12], [-4.77, 1.05, 37.12], [-5.41, 0.13, 35.59], [-4.77, 3.76, 35.59], [-5.41, 2.85, 34.05], [-4.77, 1.05, 34.05], [-5.41, 0.13, 32.52], [-4.77, 3.76, 32.52], [-5.41, 2.85, 31.0], [-4.77, 1.04, 31.0], [-5.41, 0.14, 29.47], [-4.77, 3.77, 29.46], [-5.44, 2.84, 27.97], [-4.73, 1.07, 27.99], [-5.32, 0.17, 26.44], [-4.9, 3.72, 26.39], [-0.42, 4.48, 42.97], [-7.29, 2.91, 43.18], [-0.29, 1.94, 41.75], [-7.31, 0.17, 41.73], [-0.29, 4.66, 40.15], [-7.33, 2.85, 40.18], [-0.29, 1.95, 38.65], [-7.33, 0.14, 38.64], [-0.29, 4.66, 37.12], [-7.33, 2.86, 37.12], [-0.29, 1.94, 35.59], [-7.33, 0.14, 35.59], [-0.29, 4.66, 34.05], [-7.33, 2.86, 34.05], [-0.29, 1.94, 32.52], [-7.33, 0.14, 32.52], [-0.29, 4.67, 30.99], [-7.33, 2.86, 31.0], [-0.3, 1.96, 29.47], [-7.34, 0.15, 29.46], [-0.28, 4.7, 27.89], [-7.35, 2.9, 27.96], [-0.24, 1.96, 26.44], [-7.22, 0.27, 26.46]], "largest_force_eV_per_A": 0.049}, "notes_on_the_results": {"warnings": ["Alone, the slab of SiC has states deep in its gap, as a face that isn't fully reconstructed does. Its bare levels, the dipole and the work may therefore be far from a real surface's, and so may the line-up where the crystals hardly bond."]}, "run_times": ["structure search with the learned potential PET-MAD and D3 (112 atoms): 319 s on 16 vCPUs (Intel Xeon).", "r²SCAN+rVV10 potentials and edges of a bulk crystal in our DFT code, 2 runs (2 atoms): 3 to 6 s each on 16 vCPUs (AMD EPYC, Intel Xeon).", "HSE06 band edges of a bulk crystal in our DFT code, 2 runs (2 atoms): 8 s each on 16 vCPUs (Intel Xeon).", "r²SCAN+rVV10 relaxation of a slab in our DFT code, 3 runs (40 to 112 atoms): 31 to 109 s each on 16 vCPUs (AMD EPYC, Intel Xeon).", "r²SCAN+rVV10 single point of a slab in our DFT code, 3 runs (40 to 112 atoms): 16 to 88 s each on 16 vCPUs (AMD EPYC)."]}